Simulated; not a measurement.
{"formula": "Hf4Rh12P", "space_group": "Im-3m", "property": "orbital make-up of the electronic states", "method": {"name": "r²SCAN, with Löwdin's projections of the states", "program": "our DFT code", "known_error": "In our tests on 61 crystals, our DFT code and VASP agreed within 0.05 eV on a centre and 1 point on a share nine times in ten, but another choice of orbitals often changes a share by 10 to 60% of itself, and typically moves a centre by 0.1 eV, or by 0.3 for an early metal's d and 0.7 for a metal's p."}, "notes": ["Our DFT code projects the states on free atoms' orbitals, made orthogonal by Löwdin's method, and our own script averages over energy, so counts and shares are approximate.", "A shell's centre is the mean energy of the middle 80% of its filled states, over all its element's atoms, and its marks are the means around their 10% and 90% points. Its count includes its share of the bonds, so a formally empty shell has one too.", "Energies are from the Fermi level, and states are counted down to −12 eV, or −17 for Hf 5d and P 3p. A shell may have gaps between its marks, so its centre is a mean and needn't be a level. Weight in a distant band can pull a mark far out, and the centre too.", "Densities of states are of both spins, and are converged to about 5%, except beside narrow peaks and in dips. Those at the Fermi level are averaged over about 0.1 eV, so beside a steep edge they take in its tail.", "The rest of the states lies in shells that aren't named, such as most elements' outer s, or in no orbital, as between the atoms. Most metals' empty p shells aren't projected on, so their neighbours' counts and shares take in part of that weight.", "These states are calculated without spin–orbit coupling, which would split Hf 5d."], "values": {"filled_shells": {"Hf 5d": {"electrons_per_atom": 2.8, "centre_eV": -2.93, "lower_mark_eV": -5.0, "upper_mark_eV": -0.7}, "Rh 4d": {"electrons_per_atom": 8.2, "centre_eV": -2.83, "lower_mark_eV": -4.9, "upper_mark_eV": -0.9}, "P 3p": {"electrons_per_atom": 3.1, "centre_eV": -6.47, "lower_mark_eV": -7.3, "upper_mark_eV": -2.5}}, "states_at_the_fermi_level_per_eV_per_atom": 0.74, "mean_states_per_eV_per_atom_in_ranges_from_the_fermi_level": {"−1.5 to 0 eV": 1.06, "−0.3 to 0 eV": 0.67, "0 to 0.3 eV": 0.72, "0 to 1.5 eV": 0.32}, "shares_at_the_fermi_level_percent": {"Rh 4d": 81, "Hf 5d": 10, "P 3p": 1, "the rest": 9}, "states_at_the_fermi_level_per_eV_per_atom_of_its_element": {"Hf 5d": 0.3, "Rh 4d": 0.84, "P 3p": 0.072}}, "structure": {"cell": {"a": 8.001}, "sites": [["Hf", "8c", 0.25, 0.25, 0.25], ["Rh", "12d", 0.25, 0, 0.5], ["Rh", "12e", 0.2717, 0, 0], ["P", "2a", 0, 0, 0]], "relaxed_in": "r²SCAN", "starting_structure": "a guess, made by putting other elements into another crystal's structure, and relaxing or resizing it with learned potentials"}, "ground_state": {"method": "r²SCAN", "program": "our DFT code", "energy_above_hull_meV_per_atom": 0, "magnetic_order": "none"}, "notes_on_the_results": {"notes": ["Within 1.5 eV of the Fermi level the density of states, per eV and atom and averaged over about 0.1 eV, is highest (1.86) at the lower end of that range. Within 1.5 eV of the Fermi level it is lowest (0.044) at +0.90 eV."]}, "run_times": {"this_property": ["Our DFT code, r²SCAN single point with density of states (17 atoms, 7×7×7 k-mesh, 12×12×12 k-mesh for the density of states): 51 s on 16 vCPUs (Intel Xeon)."]}}